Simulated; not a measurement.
{"property": "wetting of a surface by a metal: the energies of its first pseudomorphic layers", "metal": "Ta", "substrate": "Hf(0001)", "series": ["Whole layers on Hf(0001), by the metal", "Whole layers of Ta, by the substrate"], "slab": "The slab was cut from the bulk crystal, and its lowest 2 atoms are held. Its cell has 8 atoms.", "method": "Plane-wave PAW DFT, with a dipole correction, a 15×15 k-mesh and 0.15 eV of Gaussian smearing, from which the energies are extrapolated to none. r²SCAN+rVV10 (cutoff 450 eV) chose the structures. PBEsol (420 eV), rev-vdW-DF2 (420 eV) and RPBE (420 eV) relaxed those again wherever they give a value, with no wider search. Each of these has its own lattice constant, with r²SCAN+rVV10's c/a. In the DFT code each final energy had a search for lower electronic states with collinear spins, which doesn't try every magnetic order. There is no spin–orbit, zero-point or thermal term, and no vibrations were calculated. The free atom is in each method's lowest state, which needn't be the real atom's.", "search": "Each layer has one atom in the face's smallest cell. It was relaxed from each deep hollow of the best stack so far. Each method then relaxed the best again from a shifted start with no symmetry, while the other places may be saddles. The buried layer began as the first, with its atom and the substrate's top one swapped. The face's smallest cell allows nothing with a longer period, such as a slightly denser or looser layer, a dislocation, a ripple, or an alloy or antiferromagnetic order within a layer, any of which could lie lower. The clean face is unreconstructed too, which favours wetting where the real one reconstructs.", "definitions": "A layer's energy is the best stack's with it less the best without it, for each atom, over the unstrained bulk metal. If the first is negative, a whole layer is lower than large islands on this bare surface, so the metal wets it in equilibrium. If it's positive, this pseudomorphic layer alone doesn't wet.", "known_errors": "This method missed our own mark against measurements. In r²SCAN+rVV10 the first layer's sign gave the observed growth in 29 of 35 pairs, and wrongly said 'wets' in 1 and 'does not wet' in 5, while guessing that metals alone are wetted gets 29. Most of the latter misses are cobalt's. Real growth needn't be in equilibrium, and no nitride or carbide was among those pairs. On twelve of their own faces, metals' layers, which should be zero, were within 0.04 eV of it (about 1% of their cohesive energies). The smallest cell can hold a layer that isn't stable. Growing a stack layer by layer can miss a lower one. ", "doubts": ["Some of these results are doubtful; see the notes after them."], "layers'_energies_over_the_bulk_metal_eV": {"layer 1": {"r²SCAN+rVV10": 0.89, "PBEsol": 0.87, "rev-vdW-DF2": 0.85, "RPBE": 0.81}, "layer 2": {"r²SCAN+rVV10": 0.16, "PBEsol": 0.13, "rev-vdW-DF2": 0.11, "RPBE": 0.15}, "layer 3": {"r²SCAN+rVV10": 0.29, "PBEsol": 0.27, "rev-vdW-DF2": 0.27, "RPBE": 0.29}}, "agreement_on_the_sign": {"layer 1": "all 4 methods agree", "layer 2": "all 4 methods agree", "layer 3": "all 4 methods agree"}, "first_layer's_change_of_the_surface_energy_J_per_m2": {"r²SCAN+rVV10": 1.63, "PBEsol": 1.62, "rev-vdW-DF2": 1.55, "RPBE": 1.43}, "first_layer's_binding_against_free_atoms_eV": {"r²SCAN+rVV10": 7.41, "PBEsol": 8.06, "rev-vdW-DF2": 7.41, "RPBE": 6.67}, "first_layer_buried_under_the_substrate's_top_layer_over_lying_on_it_eV": {"r²SCAN+rVV10": -0.36, "PBEsol": -0.34, "rev-vdW-DF2": -0.33, "RPBE": -0.31}, "free_atom's_unpaired_electrons": {"r²SCAN+rVV10": 3.0, "PBEsol": 3.0, "rev-vdW-DF2": 3.0, "RPBE": 3.0}, "bulk_metal_cohesive_energy_eV": {"r²SCAN+rVV10": 8.31, "PBEsol": 8.93, "rev-vdW-DF2": 8.26, "RPBE": 7.48}, "in_r²SCAN+rVV10": {"surface_cell_ang": [[3.186, 0.0], [1.593, 2.759]], "bulk_metal": "bcc, with a = 3.294 Å", "principal_strains_of_the_layers_percent": {"against its own bcc (110)": [18.5, -3.3], "against fcc (111) at the same volume per atom": [8.6, 8.6]}, "clean_slab": {"work_function_eV": 4.35}, "with 1 layer": {"neighbours_beneath_from_the_first_layer_up": ["3 Hf at 2.91 Å, and straight above Hf at a depth of 4.85 Å"], "top_layer's_other_places_over_this_one_eV": {"3 Hf at 2.93 Å": 0.04}, "Hirshfeld_moments_from_the_first_layer_up_muB": [0.33], "top_layer's_d_band_centre_within_-10_to_8_eV_of_the_Fermi_level_eV": 0.89, "work_function_eV": 4.65, "atoms_ang": ["Hf 0.000 0.000 2.000", "Hf 3.186 1.840 4.513", "Hf 0.001 0.001 7.077", "Hf 3.189 1.841 9.572", "Hf 0.004 0.002 12.094", "Hf 3.192 1.843 14.606", "Hf 0.007 0.004 17.101", "Hf 3.194 1.844 19.692", "Ta 4.787 2.764 21.947"]}, "with 2 layers": {"neighbours_beneath_from_the_first_layer_up": ["2 Hf at 2.96 Å and 1 Hf at 3.16 Å", "2 Ta at 2.66 Å"], "top_layer's_other_places_over_this_one_eV": {"3 Ta at 2.73 Å": 0.22}, "Hirshfeld_moments_from_the_first_layer_up_muB": [0.01, 0.54], "top_layer's_d_band_centre_within_-10_to_8_eV_of_the_Fermi_level_eV": 1.21, "work_function_eV": 4.48, "atoms_ang": ["Hf 0.000 0.000 2.000", "Hf 3.186 1.840 4.513", "Hf 0.002 0.001 7.076", "Hf 3.189 1.841 9.572", "Hf 0.001 0.001 12.094", "Hf 3.189 1.842 14.598", "Hf -0.002 -0.001 17.122", "Hf 3.168 1.830 19.627", "Ta 4.949 2.858 22.024", "Ta 7.314 4.223 24.153"]}, "with 3 layers": {"neighbours_beneath_from_the_first_layer_up": ["2 Hf at 2.97 Å and 1 Hf at 3.06 Å, and straight above Hf at a depth of 4.90 Å", "2 Ta at 2.74 Å", "2 Ta at 2.67 Å, and straight above Ta at a depth of 4.36 Å"], "Hirshfeld_moments_from_the_first_layer_up_muB": [0.0, 0.02, 0.66], "top_layer's_d_band_centre_within_-10_to_8_eV_of_the_Fermi_level_eV": 1.21, "work_function_eV": 4.5, "atoms_ang": ["Hf 0.000 0.000 2.000", "Hf 3.186 1.840 4.513", "Hf 0.000 0.000 7.075", "Hf 3.187 1.840 9.571", "Hf 0.000 0.000 12.092", "Hf 3.187 1.840 14.600", "Hf -0.007 -0.004 17.111", "Hf 3.173 1.832 19.646", "Ta 4.853 2.802 22.014", "Ta 7.217 4.167 24.239", "Ta 9.574 5.528 26.378"]}, "with the buried layer": {"top_atoms_ang": ["Hf 3.186 1.840 14.589", "Hf 0.000 0.000 17.146", "Ta 3.186 1.840 19.542", "Hf 6.372 3.679 21.824"]}}, "notes_on_the_results": {"doubts": ["The clean slab is magnetic in r²SCAN+rVV10 and RPBE, which may be an artefact, and the energies there include whatever of that magnetism the metal quenches."]}, "run_times": ["r²SCAN+rVV10 relaxation of a bulk metal in the DFT code, 2 runs (1 to 2 atoms): 12 to 16 s each on 8 vCPUs (AMD EPYC).", "r²SCAN+rVV10 relaxation of a clean slab (8 atoms): 300 s on 16 vCPUs (AMD EPYC).", "r²SCAN+rVV10 relaxation of whole layers, with the search for lower states, in the DFT code, 8 runs (9 to 11 atoms): 301 to 1,546 s each on 8 vCPUs (AMD EPYC).", "r²SCAN+rVV10 relaxation of whole layers from a shifted start, with no symmetry, in the DFT code, 4 runs (9 to 11 atoms): 180 to 296 s each on 8 vCPUs (AMD EPYC).", "PBEsol relaxation of a bulk metal in the DFT code, 2 runs (1 to 2 atoms): 8 to 10 s each on 8 vCPUs (AMD EPYC).", "PBEsol relaxation of a clean slab (8 atoms): 28 s on 16 vCPUs (AMD EPYC).", "PBEsol relaxation of whole layers, with the search for lower states, in the DFT code, 4 runs (9 to 11 atoms): 171 to 479 s each on 8 vCPUs (AMD EPYC, Intel Xeon).", "PBEsol relaxation of whole layers from a shifted start, with no symmetry, in the DFT code, 4 runs (9 to 11 atoms): 85 to 111 s each on 8 vCPUs (AMD EPYC).", "rev-vdW-DF2 relaxation of a bulk metal in the DFT code, 2 runs (1 to 2 atoms): 11 to 12 s each on 8 vCPUs (AMD EPYC).", "rev-vdW-DF2 relaxation of a clean slab (8 atoms): 25 s on 16 vCPUs (AMD EPYC).", "rev-vdW-DF2 relaxation of whole layers, with the search for lower states, in the DFT code, 4 runs (9 to 11 atoms): 168 to 348 s each on 8 vCPUs (AMD EPYC).", "rev-vdW-DF2 relaxation of whole layers from a shifted start, with no symmetry, in the DFT code, 4 runs (9 to 11 atoms): 91 to 113 s each on 8 vCPUs (AMD EPYC).", "RPBE relaxation of a bulk metal in the DFT code, 2 runs (1 to 2 atoms): 9 to 22 s each on 8 vCPUs (AMD EPYC).", "RPBE relaxation of a clean slab (8 atoms): 32 s on 16 vCPUs (AMD EPYC).", "RPBE relaxation of whole layers, with the search for lower states, in the DFT code, 4 runs (9 to 11 atoms): 261 to 859 s each on 8 vCPUs (AMD EPYC).", "RPBE relaxation of whole layers from a shifted start, with no symmetry, in the DFT code, 4 runs (9 to 11 atoms): 191 to 388 s each on 8 vCPUs (AMD EPYC).", "r²SCAN+rVV10 single point of a clean slab, with the search for lower states, in the DFT code (8 atoms): 186 s on 16 vCPUs (AMD EPYC).", "r²SCAN+rVV10 states of a free atom in the DFT code (1 atoms): 49 s on 8 vCPUs (AMD EPYC).", "PBEsol single point of a clean slab, with the search for lower states, in the DFT code (8 atoms): 90 s on 16 vCPUs (AMD EPYC).", "PBEsol states of a free atom in the DFT code (1 atoms): 16 s on 8 vCPUs (AMD EPYC).", "rev-vdW-DF2 single point of a clean slab, with the search for lower states, in the DFT code (8 atoms): 69 s on 16 vCPUs (AMD EPYC).", "rev-vdW-DF2 states of a free atom in the DFT code (1 atoms): 31 s on 8 vCPUs (AMD EPYC).", "RPBE single point of a clean slab, with the search for lower states, in the DFT code (8 atoms): 120 s on 16 vCPUs (AMD EPYC).", "RPBE states of a free atom in the DFT code (1 atoms): 17 s on 8 vCPUs (AMD EPYC)."]}